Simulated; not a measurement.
{"property": "segregation of a dopant, solute or vacancy to a planar fault", "host": "Ge", "host_structure": "diamond-cubic", "fault": "extrinsic stacking fault on (1 1 1)", "guest": "Sn on a site of Ge, neutral", "series": ["Guests on sites of Ge at the extrinsic stacking fault on (1 1 1) in diamond-cubic Ge"], "definition": "A segregation energy is that of the cell with the guest at a site, less that with it at the reference, 11.1 Å from the fault's middle. A negative one means that the fault binds the guest. The record is for this charge alone, which needn't be the stable one.", "method": "r²SCAN in VASP 6.6.1, with plane waves and PAW, in a fixed periodic cell of 168 sites, in which the faults lie 23 Å apart and the guest 13.9 Å from its images. The learned potential PET-MAD, which knows no charge, relaxed 24 starts, with the guest or its neighbours pushed off each site. r²SCAN relaxed every atom, from each ideal site, shaken and without symmetry. It took the PAW files Ge and Sn_d, and our own optimiser moved the atoms. Any Bader charges are critic2's, on VASP's grid, and any moments are within the PAW spheres. The plane waves had a cutoff of 350 eV, with Gaussian smearing of 0.01 eV, and energies are taken to zero width. The k-mesh was 2×2×1, shifted off Γ. Each final structure was run with and without spin, unless it had closed shells and a gap of over 0.4 eV, and the lower state kept. HSE06 and PBEsol repeated the main sites as single points on r²SCAN's structures, at 350 and 350 eV. The structures were scaled by 1.004 for PBEsol, which brings the pure host to that functional's own volume. HSE06 began from r²SCAN's spin, at the one k-point (¼, ¼, ¼) and with a coarser grid for the orbitals, and its energies add r²SCAN's change from those to its own mesh and grid. There is no spin–orbit coupling, and no vibration or temperature. Neighbours are listed out to 3.00 Å, or to 1.22 times the nearest one's distance if that is more. The clean fault's and the perfect crystal's values are from smaller cells, with their own meshes and cutoffs.", "known_errors": "No segregation energy has been checked against a measurement. Wider or longer cells moved ten guests' energies by 0.003 eV (3%) on average, and at most by 0.019. A search with about three times the starts, and harder shakes, changed one of 32 cases drawn at random by over 0.01 eV: an interstitial H, by 0.08. None of those guests had a lone pair. Any checks and tests that are quoted were made in another program, our DFT code, on like cells. On 33 cases in semiconductors, the two programs' segregation energies differed on average by 0.005 eV (2%) in r²SCAN and 0.004 (2%) in HSE06, and at most by 0.04 of 1.5 eV.", "segregation_energy_on_the_site_nearest_the_fault's_middle_eV": {"r2SCAN": -0.012, "HSE06": -0.011, "PBEsol": -0.011}, "agreement": "The methods agree on the sign. They span 0.001, or 9% of their mean size.", "lowest_site_near_the_fault": {"height_ang": -4.53, "segregation_energy_eV": {"r2SCAN": -0.032, "HSE06": -0.029, "PBEsol": -0.027}}, "sites": [{"height_ang": -1.23, "segregation_energy_eV": {"r2SCAN": -0.012, "HSE06": -0.011, "PBEsol": -0.011}, "r2SCAN": {"without_the_guest": {"stacking": "cubic", "neighbours_ang": "4 Ge at 2.459"}, "neighbours_ang": "1 Ge at 2.586, 3 Ge at 2.593", "move_off_the_site_ang": 0.0, "bader_charge_e": 0.3, "gap_on_a_mesh_that_misses_the_band_edges_eV": 0.85}}, {"height_ang": -2.05, "segregation_energy_eV": {"r2SCAN": -0.031, "HSE06": -0.028, "PBEsol": -0.026}, "r2SCAN": {"without_the_guest": {"stacking": "hexagonal", "neighbours_ang": "3 Ge at 2.460, 1 Ge at 2.480"}, "neighbours_ang": "3 Ge at 2.592, 1 Ge at 2.610", "move_off_the_site_ang": 0.01, "bader_charge_e": 0.3, "gap_on_a_mesh_that_misses_the_band_edges_eV": 0.85}}, {"height_ang": -4.53, "segregation_energy_eV": {"r2SCAN": -0.032, "HSE06": -0.029, "PBEsol": -0.027}, "r2SCAN": {"without_the_guest": {"stacking": "hexagonal", "neighbours_ang": "3 Ge at 2.460, 1 Ge at 2.480"}, "neighbours_ang": "3 Ge at 2.593, 1 Ge at 2.610", "move_off_the_site_ang": 0.0, "bader_charge_e": 0.3, "gap_on_a_mesh_that_misses_the_band_edges_eV": 0.86}}, {"height_ang": -5.35, "segregation_energy_eV": {"r2SCAN": -0.014}, "r2SCAN": {"without_the_guest": {"stacking": "cubic", "neighbours_ang": "4 Ge at 2.460"}, "neighbours_ang": "4 Ge at 2.593", "move_off_the_site_ang": 0.0, "bader_charge_e": 0.3, "gap_on_a_mesh_that_misses_the_band_edges_eV": 0.85}}, {"height_ang": -8.63, "segregation_energy_eV": {"r2SCAN": 0.002}, "r2SCAN": {"without_the_guest": {"stacking": "cubic", "neighbours_ang": "4 Ge at 2.460"}, "neighbours_ang": "4 Ge at 2.591", "move_off_the_site_ang": 0.0, "bader_charge_e": 0.3, "gap_on_a_mesh_that_misses_the_band_edges_eV": 0.86}}, {"height_ang": -11.09, "role": "the reference", "stands_at_eV": 0.0, "r2SCAN": {"without_the_guest": {"stacking": "cubic", "neighbours_ang": "4 Ge at 2.460"}, "neighbours_ang": "4 Ge at 2.591", "move_off_the_site_ang": 0.0, "bader_charge_e": 0.3, "gap_on_a_mesh_that_misses_the_band_edges_eV": 0.86}}], "change_in_the_fault's_energy_for_each_percent_of_those_sites_mJ_per_m2": {"about": "It's an estimate for dilute guests spread at random, with no segregation. One part sums the energies on the 8 atomic planes of Ge nearest the fault, and is uncertain by about 0.5, from the reference alone. The other is from the clean intrinsic fault's energies in our DFT code under biaxial strains of ±2%, as each per cent changes the lattice by +0.156%, taken as alike along all axes.", "r2SCAN": -0.6, "its_parts": {"from_the_sites": -2.1, "from_the_lattice": 1.5}}, "relaxation_volume_at_the_reference_from_the_cell's_pressure_r2SCAN_ang3": 10.7, "clean_fault_r2SCAN": {"energy_mJ_per_m2": 71.8, "expansion_along_the_normal_ang": 0.043, "volume_for_each_site_ang3": 22.95}, "perfect_crystal_r2SCAN": {"space_group": "Fd-3m (227)", "unstrained_cell_to_which_the_indices_refer": {"a_ang": 5.68, "b_ang": 5.68, "c_ang": 5.68, "alpha": 90.0, "beta": 90.0, "gamma": 90.0}, "bulk_modulus_at_fixed_shape_and_sites_GPa": 73, "unstrained_gap_on_its_own_denser_mesh_eV": 0.37}, "structures_r2SCAN": {"about": "The atoms are those nearest the guest, in Å from it, with z along the fault's normal.", "cell_ang": [[12.049, -6.957, 0.0], [0.0, 13.913, 0.0], [0.0, 0.0, 22.998]], "at_a_height_of_-1.23_ang": ["Sn 0.000 0.000 0.000", "Ge 0.004 0.001 2.586", "Ge -2.115 -1.222 -0.866", "Ge 0.001 2.444 -0.866", "Ge 2.117 -1.222 -0.866", "Ge -2.023 3.510 0.000", "Ge 2.023 3.511 -0.001", "Ge -2.022 1.168 3.311", "Ge 4.052 -0.005 -0.001", "Ge 2.029 -3.508 0.000", "Ge -4.052 -0.005 -0.001", "Ge 0.002 -2.337 3.311", "Ge -2.030 -3.508 -0.001", "Ge 2.027 1.169 3.312", "Ge 0.000 2.343 -3.330", "Ge 2.029 -1.172 -3.330", "Ge -2.029 -1.172 -3.330", "Ge -0.001 -0.001 -4.106"], "at_the_reference": ["Sn 0.000 0.000 0.000", "Ge 2.114 1.220 -0.866", "Ge 0.000 -2.442 -0.866", "Ge -2.115 1.221 -0.866", "Ge 0.001 -0.001 2.592", "Ge 2.030 3.506 -0.003", "Ge -2.022 -3.511 -0.003", "Ge -4.051 0.004 -0.003", "Ge -2.029 3.506 -0.003", "Ge 4.052 0.004 -0.003", "Ge -2.024 -1.169 3.311", "Ge 2.023 -3.511 -0.003", "Ge 0.001 2.337 3.311", "Ge 2.026 -1.169 3.311", "Ge 0.000 -2.343 -3.310", "Ge 2.030 1.172 -3.310", "Ge -2.029 1.172 -3.311"]}, "run_times": ["r²SCAN relaxation of the perfect crystal, in VASP (2 atoms): 169 s on 16 vCPUs (AMD EPYC).", "r²SCAN relaxation of a fault, with single points of it and of the perfect crystal, in VASP (14 atoms): 325 s on 32 vCPUs (AMD EPYC).", "a search of a guest's sites and forms on the learned potential PET-MAD (168 atoms): 102 s on 16 vCPUs (AMD EPYC).", "r²SCAN runs of the wide cell without a guest, in VASP, 2 runs (168 atoms): 390 to 1,621 s each on 32 vCPUs (AMD EPYC, Intel Xeon).", "r²SCAN relaxation and single point of a guest at one site, in VASP, 6 runs (168 atoms): 839 to 1,804 s each on 32 vCPUs (AMD EPYC, Intel Xeon).", "HSE06 single points on r²SCAN's structures, in VASP, 4 runs (168 atoms): 1,191 to 2,762 s each on 32 vCPUs (AMD EPYC, Intel Xeon).", "PBEsol search for the perfect crystal's volume, in VASP (2 atoms): 15 s on 16 vCPUs (AMD EPYC).", "PBEsol single points on r²SCAN's structures, in VASP, 4 runs (168 atoms): 169 to 226 s each on 32 vCPUs (AMD EPYC)."]}